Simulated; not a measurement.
{"formula": "SrSnSi3O9", "space_group": "P-6c2", "property": "surface energy and band edges", "of": {"face": "(1 0 -1 1)", "terminations": ["O, with O at 0.23 Å and Si2O3 at 0.40 Å beneath it as cut", "SrO3, with O at 0.29 Å beneath it as cut"]}, "method": {"name": "r²SCAN on a slab", "program": "dft"}, "notes": ["The slab's two sides differ, so its energy and stress are their means, and any pair of numbers is in the order of the terminations.", "The slab is bare and stoichiometric. A learned potential (PET-OMat) chose its cut.", "The values leave out spin–orbit coupling.", "The remaining notes are on the crystal's structure and ground state.", "The gap in r²SCAN is typically 20 to 30% too narrow, by our tests."], "caution": "Some of these results are doubtful; see the notes after them.", "values": {"mean_surface_energy_J_per_m2": null, "ionisation_energy_eV": null, "electron_affinity_eV": null}, "structure": {"cell": {"a": 6.614, "c": 9.902}, "sites": [["Sr", "2a", 0, 0, 0], ["Sn", "2c", "1/3", "2/3", 0], ["Si", "6k", 0.4379, 0.0497, 0.25], ["O", "6k", 0.4157, 0.2852, 0.25], ["O", "12l", 0.0873, 0.3969, 0.1135]], "relaxed_in": "r²SCAN", "starting_structure": "a guess, made by putting other elements into another crystal's structure, and relaxing or resizing it with learned potentials", "slab": {"atoms": 140, "thickness_A": 24.8, "surface_cell": {"a": 6.61, "b": 11.91, "gamma": 73.9}}}, "ground_state": {"method": "r²SCAN", "program": "dft", "energy_above_hull_meV_per_atom": 0, "magnetic_order": "none"}, "notes_on_the_results": {"notes": ["As cut, the slab has an electric field inside, from a polar cut or from charge that passes between its sides, and it wasn't relaxed. Another termination of this face needn't have one. Such a field tilts a slab's levels, and makes its energy depend on its thickness. So its figures are unreliable, and none is given as a value.", "The cut breaks 5.3 Sr–O (2.64 Å), 4.0 Si–O (1.61 to 1.64 Å) and 2.6 Sn–O (2.05 Å) bonds per nm², for the two new faces together."], "on_the_method": {"known_error": "None applies, since it gives no value."}}, "run_times": {"this_property": ["The learned potential PET-OMat, first guess at the structure, which DFT may not use (28 atoms): 7 s on 4 vCPUs (Intel Xeon).", "The learned potential PET-OMat, screening and relaxations of candidate slabs, 6 runs: from 2.2 min (at most 128 atoms, 1 face) to 10 min (at most 128 atoms, 9 faces) on 16 vCPUs (Intel Xeon), summing to 28 min.", "r²SCAN single point, 18 runs: from 27 s (56 atoms, 24 k-points) to 16 min (140 atoms, 45 k-points, cell with vacuum) on 16 vCPUs (Intel Xeon), summing to 76 min.", "r²SCAN single point, 4 runs (28 atoms): from 50 s (60 k-points) to 67 s (99 k-points) on 4 vCPUs (Intel Xeon), summing to 3.7 min.", "r²SCAN relaxation in a fixed cell, 4 runs (cell with vacuum): from 74 s (112 atoms, 6 k-points, 6 steps) to 6.5 min (168 atoms, 6 k-points, 11 steps) on 16 vCPUs (Intel Xeon), summing to 14 min.", "r²SCAN single point with band energies, 2 runs (168 atoms, cell with vacuum): 6.4 min (8 k-points, bands at 14 k-points) and 9.3 min (9 k-points, bands at 12 k-points) on 16 vCPUs (Intel Xeon).", "r²SCAN single point with band energies, 2 runs (28 atoms, bands at 1 k-point): 18 s (18 k-points) and 20 s (48 k-points) on 4 vCPUs (Intel Xeon).", "HSE06 single point with band energies (28 atoms, 18 k-points, bands at 1 k-point): 30 s on 16 vCPUs (AMD EPYC).", "HSE06 single point, 2 runs (112 atoms, 4 k-points, cell with vacuum): 6.5 to 11 min each on 16 vCPUs (Intel Xeon).", "Together these used 41 vCPU-hours.", "These runs were for 6 cuts of its faces together."]}}